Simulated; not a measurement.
{"series": "The 180° wall on (100), with the tetragonal pattern reversed and the polar layers in register, moving so that the threefold oxygens pass through the cations' plane, into the next tetrahedron along c, with Gd in place of a cation paired with a vacancy of O, with a charge of +1, at (0, 0, 0) and (0.25, −0.25, 0.25) of the non-polar parent's cell, in a supercell of 192 sites", "what_changes": "the crystal", "about": "These values are gathered from the members' own records, and the series may have further members that aren't given here. A pair of members is compared in the methods that have both. The methods disagree on it if two put it in opposite orders, each by more than any stated margin, and it's otherwise too close to tell if one is within that margin. Signs are counted likewise. A percentage is null where the mean size is within the margin. Agreement between methods doesn't show that they're right.", "quantities": [{"quantity": "the defect's binding energy to the wall, in eV", "methods_and_checks": ["Plane-wave PAW DFT at 0 K in the DFT code. The structures are r²SCAN+rVV10's, and the other methods are single points on those, scaled to their own lattices. No measured binding energy was found. In cells of 1.5 to 2.25 times the area, those of 54 cases in wurtzites changed on average by 7% of their mean size (one more took another form), three in PbTiO₃ by 27% and nine in HfO₂ by 23%."], "members": [{"member": "HfO₂", "note": "In 1 of the 9 states, which are marked below, an atom has entered the vacancy's cage of counter-ions or gone over halfway to its site, or lies over 1.8 Å off the clean wall's path. Their energies include that hop, so no binding, barrier or difference between the domains is given that would rest on them. At 3 of its places the flat wall was no minimum, and all or part of it moved with no barrier.", "r²SCAN+rVV10": 1.382, "r²SCAN": 1.432, "PBEsol": 1.294, "LDA": 1.278, "HSE06": 1.498}, {"member": "Hf₀.₅Zr₀.₅O₂ (ordered, in planes that alternate along c)", "note": "At 2 of its places the flat wall was no minimum, and all or part of it moved with no barrier.", "r²SCAN+rVV10": 1.319, "r²SCAN": 1.373, "PBEsol": 1.238, "LDA": 1.216, "HSE06": 1.453}], "agreement": {"margin": 0.02, "all methods": {"on_each_member's_sign": {"agree": 2, "disagree": 0}, "on_each_pair's_order": {"agree": 1, "disagree": 0}}, "r²SCAN against r²SCAN+rVV10": {"on_each_member's_sign": {"agree": 2, "disagree": 0}, "on_each_pair's_order": {"agree": 1, "disagree": 0}, "mean_difference": 0.052, "mean_absolute_difference_as_percent_of_the_mean_size": 3.9, "mean_absolute_difference_in_changes_between_members_as_percent_of_their_mean_size": 6.3}, "PBEsol against r²SCAN+rVV10": {"on_each_member's_sign": {"agree": 2, "disagree": 0}, "on_each_pair's_order": {"agree": 1, "disagree": 0}, "mean_difference": -0.0845, "mean_absolute_difference_as_percent_of_the_mean_size": 6.3, "mean_absolute_difference_in_changes_between_members_as_percent_of_their_mean_size": 11.1}, "LDA against r²SCAN+rVV10": {"on_each_member's_sign": {"agree": 2, "disagree": 0}, "on_each_pair's_order": {"agree": 1, "disagree": 0}, "mean_difference": -0.103, "mean_absolute_difference_as_percent_of_the_mean_size": 7.7, "mean_absolute_difference_in_changes_between_members_as_percent_of_their_mean_size": 1.6}, "HSE06 against r²SCAN+rVV10": {"on_each_member's_sign": {"agree": 2, "disagree": 0}, "on_each_pair's_order": {"agree": 1, "disagree": 0}, "mean_difference": 0.125, "mean_absolute_difference_as_percent_of_the_mean_size": 9.3, "mean_absolute_difference_in_changes_between_members_as_percent_of_their_mean_size": 28.6}}}]}